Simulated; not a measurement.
{"material": "Imm2 Cu₂SnTe₃(101) on P-3m1 Ho₂O₂Se(0001)", "family": "metals on semiconductors and insulators", "design": {"substrate": "Ho2O2Se", "film": "Cu2SnTe3", "fit": 1}, "method": "One abrupt interface between two stoichiometric slabs in vacuum, at 0 K, with the film strained to the substrate. Indices are on the axes of each space group's standard setting. Each crystal was relaxed beforehand in r²SCAN+rVV10 in VASP. The learned potential PET-MAD ranked its faces and endings, and with D3 chose the arrangement, and but for magnetic metals and some other magnets set the film's thinning and inner displacements and each slab's far face, which DFT holds as they are. r²SCAN+rVV10 in our DFT code (PAW, 480 eV, dipole correction) relaxed up to 6 Å on each side of the interface, and the same atoms of each slab alone, for up to three pairs of endings. The values are those of the pair with the highest work of separation less the cost of its two cuts, which is the potential's less what the bare slabs gain in DFT. Band edges are those of the unstrained bulk crystals in HSE06, plus any spin–orbit shift from r²SCAN in VASP, lined up by the atoms' potentials in each slab's middle, and followed to the interface along any field there.", "check_against_measurements": {"summary": "The barriers were compared with published measurements on 249 pairs, whatever face was measured and with a pair's two barriers related by its measured gap, and were 0.45 eV off for electrons and 0.53 for holes (root mean square), with the largest misses on wide gaps. Their differences between two substrates under one metal beat predicting none, though for electrons only narrowly without the gaps of over 5 eV, but those between two metals on one substrate didn't: they were 0.44 eV off against 0.38, though 70% of those measured at 0.2 eV or more had the right sign. The works were compared with those of 62 pairs, mostly from liquid drops on ceramics or glass and then raised by 28% (the median by which the solid metals' calculated surface energies exceed their liquids' measured surface tensions), and were 0.76 J/m² too high on average, most of all on nitrides, SiC and diamond, and their differences were worse than predicting none (1.04 against 0.54 J/m²). The dipole is unchecked. Where two metals' barriers were calculated to differ by 0.65 eV or more, the measured difference was typically a third of that, so a ranking of metals is the calculation's, and may not hold in real contacts. The 25 electron barriers that were calculated at 0.6 eV or less, with 1.5 eV or more for holes, were 0.5 eV too low on average. About a fifth of the library was added after this comparison: most of its magnets, ordered alloys and semimetals, every crystal of over 24 atoms, and those with Pr, Nd or a noble gas. Eleven electron barriers with those metals, seven of them Cr's, were then 0.77 eV off, or 0.43 without Cr on BN, which was 2.2 eV too low. Three more were stopped unfinished.", "properties": {"electron barrier": {"bar": "missed, with an error in a change of substrate of 0.63 eV, against a bar of 0.40 and 1.31 for predicting no change", "least_change_taken_as_resolved": "0.65 eV"}, "hole barrier": {"bar": "missed, with an error in a change of substrate of 0.80 eV, against a bar of 0.40 and 1.71 for predicting no change", "least_change_taken_as_resolved": "0.8 eV"}}, "failed": {"a barrier's change between two metals on one substrate": "an error of 0.44 eV, against a bar of 0.40 and 0.38 for predicting no change", "work of separation": "an error in a change of 1.04 J/m², against a bar of 0.45 and 0.54 for predicting no change"}}, "known_limit": "Against measurements of liquid metals on crystals with a gap, this method's works of separation did worse than predicting no change. They are those of ideal, clean faces, and can be many times the measured ones, above all on diamond, SiC and nitrides. Where our DFT code holds a lanthanide's 4f shell in the core, it uses pslibrary's PAW files with an added f projector. That projector was set by agreement with VASP, so a repeat in VASP isn't wholly independent.", "warnings": ["The 4f electrons of Ho are held in the core, as for a trivalent atom, by pslibrary's PAW files with an added f projector that was set by agreement with VASP.", "Nothing tests how far the two crystals would react in time, or whether this interface could be grown. Other faces, endings or oxygen contents can give very different values."], "caution": "Some of these results are doubtful; see the notes after them.", "substrate": {"formula": "Ho2O2Se", "space_group": "P-3m1", "lattice_lengths_A": [3.79, 3.79, 6.744], "face": "(0001)", "cells_in_the_ending": 1, "outer_planes_before_relaxing": "O, Ho at 0.6 Å, Se at 2.5 Å", "on_the_relaxed_bare_face": "each element's outermost atom lies at a depth of 0.0 Å for O, 0.6 Å for Ho and 2.5 Å for Se", "hse06_gap_eV": 2.96, "r2scan_rvv10_gap_without_spin_orbit_coupling_eV": 2.48, "spin_orbit_coupling_included": true, "bare_ionisation_energy_eV": 4.87, "bare_electron_affinity_eV": 1.91}, "film": {"formula": "Cu2SnTe3", "space_group": "Imm2", "lattice_lengths_A": [4.349, 12.919, 6.039], "face": "(101)", "cells_in_the_ending": 1, "outer_planes_before_relaxing": "Cu₂Sn, Te₃ at 0.9 Å", "on_the_relaxed_bare_face": "each element's outermost atom lies at a depth of 0.0 Å for Sn, 1.2 Å for Cu and 1.3 Å for Te", "note": "The lattice lengths are the unstrained crystal's, and the bare levels the strained film's.", "bare_work_function_eV": 4.5}, "fit": "1 cell of Cu₂SnTe₃(101) on 4 of Ho₂O₂Se(0001), with [1-1-1] along [11-20], in 49.8 Å² and 84 atoms; the film is strained by +1.8% and +1.6% in the plane and −1.1% along its normal", "values": {"electron_barrier_eV": 2.12, "hole_barrier_eV": 0.84, "work_of_separation_J_per_m2": 0.47, "shortest_distance_across_A": 2.01, "interface_dipole_eV": 0.46}, "standard_errors": {}, "definitions": {"electron_barrier_eV": "The substrate's conduction edge less the Fermi level.", "hole_barrier_eV": "The Fermi level less the substrate's valence edge.", "work_of_separation_J_per_m2": "The energy to part the interface into two relaxed slabs, with the film still strained.", "shortest_distance_across_A": "The shortest distance between an atom of the substrate and one of the film.", "interface_dipole_eV": "How far joining raises the film's levels against the substrate's, from where a common vacuum level puts them."}, "search": ["the learned potential PET-MAD, with D3's dispersion, relaxed 32 placings, and has a work of separation of 0.48 J/m² for this one", "Ho₂O₂Se ends, before relaxing and in one cell of its face, in O, Ho at 0.6 Å, Se at 2.5 Å", "Cu₂SnTe₃ ends, before relaxing and in one cell of its face, in Cu₂Sn, Te₃ at 0.9 Å", "the potential has no spin, and was given Y in place of Ho"], "other_endings": [], "bonding": "shortest distance across 2.01 Å (Cu–O, the film's atom first); contacts within 1.17 times their covalent radii and 0.7 Å of both atoms' shortest: Cu–O 2.0 per nm² at 2.01 Å, Sn–Ho 6.0 per nm² at 3.40–3.59 Å, Cu–Ho 2.0 per nm² at 3.61 Å", "structure": {"cell_A": [[7.579, 0.0, 0.0], [-3.79, 6.564, 0.0], [0.0, 0.0, 46.08]], "symbols": "O Ho Se Ho O O Ho Se Ho O O Ho Se Ho O O Ho Se Ho O O Ho Se Ho O O Ho Se Ho O O Ho Se Ho O O Ho Se Ho O O Ho Se Ho O O Ho Se Ho O O Ho Se Ho O O Ho Se Ho O Te Te Te Sn Cu Cu Te Te Te Sn Cu Cu Te Te Te Sn Cu Cu Te Te Te Sn Cu Cu", "substrate_atoms": 60, "positions_from_the_learned_potential_A": [[-0.0, 2.19, 6.88], [1.89, 1.09, 7.45], [-0.0, 0.0, 9.45], [-0.0, 2.19, 11.45], [1.89, 1.09, 12.03], [-0.0, 2.19, 13.72], [1.89, 1.09, 14.29], [0.0, 0.0, 16.25], [-0.0, 2.19, 18.22], [1.89, 1.09, 18.78], [-0.0, 2.19, 20.47], [1.89, 1.09, 21.05], [7.56, 0.01, 23.04], [0.01, 2.21, 25.05], [1.86, 1.06, 25.52], [-1.89, 5.47, 6.88], [-0.0, 4.37, 7.45], [-1.9, 3.28, 9.45], [-1.9, 5.47, 11.45], [-0.0, 4.38, 12.03], [-1.89, 5.47, 13.72], [-0.0, 4.38, 14.29], [5.68, 3.28, 16.25], [-1.89, 5.47, 18.22], [-0.0, 4.38, 18.78], [-1.89, 5.47, 20.47], [-0.0, 4.38, 21.05], [5.68, 3.26, 23.05], [-1.89, 5.47, 25.0], [-0.01, 4.41, 25.52], [3.79, 2.19, 6.88], [5.68, 1.09, 7.45], [3.79, 0.0, 9.45], [3.79, 2.19, 11.45], [5.68, 1.09, 12.03], [3.79, 2.19, 13.72], [5.68, 1.09, 14.29], [3.79, 0.0, 16.25], [3.79, 2.19, 18.22], [5.68, 1.09, 18.78], [3.79, 2.19, 20.47], [5.68, 1.1, 21.05], [3.81, 0.02, 23.04], [3.76, 2.2, 25.08], [5.69, 1.08, 25.69], [1.89, 5.47, 6.88], [3.79, 4.37, 7.45], [1.89, 3.28, 9.45], [1.89, 5.47, 11.45], [3.79, 4.38, 12.03], [1.89, 5.47, 13.72], [3.79, 4.38, 14.29], [1.89, 3.28, 16.25], [1.89, 5.47, 18.22], [3.79, 4.38, 18.78], [1.89, 5.47, 20.47], [3.79, 4.38, 21.05], [1.9, 3.28, 23.04], [1.9, 5.44, 25.04], [3.83, 4.39, 25.53], [3.27, 0.98, 39.2], [-0.74, 3.3, 39.19], [3.29, 5.64, 39.19], [1.94, 3.31, 38.46], [5.72, 1.12, 38.35], [-1.84, 5.48, 38.35], [-1.75, 5.33, 35.77], [5.55, 1.12, 35.77], [2.03, 3.46, 35.57], [0.64, 1.04, 34.93], [0.65, 5.56, 34.84], [4.54, 3.31, 34.86], [4.54, 3.11, 32.3], [0.48, 5.44, 32.29], [0.78, 1.24, 32.09], [3.15, 5.4, 31.44], [-0.65, 3.29, 31.37], [3.29, 1.07, 31.37], [3.41, 0.91, 28.81], [-0.72, 3.09, 28.81], [3.31, 5.57, 28.64], [1.94, 3.12, 27.74], [5.74, 1.05, 27.74], [-1.73, 5.37, 28.56]], "relaxed_positions_A": [[0.0, 2.19, 6.88], [1.89, 1.09, 7.45], [-0.0, 0.0, 9.45], [-0.0, 2.19, 11.45], [1.89, 1.09, 12.03], [0.0, 2.19, 13.72], [1.89, 1.09, 14.29], [0.0, 0.0, 16.25], [0.0, 2.19, 18.22], [1.89, 1.09, 18.78], [0.0, 2.19, 20.47], [1.89, 1.09, 21.03], [7.56, 0.01, 22.99], [0.01, 2.21, 24.96], [1.86, 1.06, 25.45], [-1.89, 5.47, 6.88], [-0.0, 4.37, 7.45], [-1.9, 3.28, 9.45], [-1.9, 5.47, 11.45], [0.0, 4.38, 12.03], [-1.89, 5.47, 13.72], [0.0, 4.38, 14.29], [5.68, 3.28, 16.25], [-1.89, 5.47, 18.22], [0.0, 4.38, 18.78], [-1.89, 5.47, 20.47], [-0.0, 4.38, 21.03], [5.68, 3.26, 23.0], [-1.89, 5.47, 24.93], [-0.01, 4.41, 25.45], [3.79, 2.19, 6.88], [5.68, 1.09, 7.45], [3.79, 0.0, 9.45], [3.79, 2.19, 11.45], [5.68, 1.09, 12.03], [3.79, 2.19, 13.72], [5.68, 1.09, 14.29], [3.79, 0.0, 16.25], [3.79, 2.19, 18.22], [5.68, 1.09, 18.78], [3.79, 2.19, 20.47], [5.68, 1.09, 21.02], [3.81, 0.01, 22.99], [3.75, 2.2, 24.97], [5.69, 1.09, 25.61], [1.89, 5.47, 6.88], [3.79, 4.37, 7.45], [1.89, 3.28, 9.45], [1.89, 5.47, 11.45], [3.79, 4.38, 12.03], [1.89, 5.47, 13.72], [3.79, 4.38, 14.29], [1.89, 3.28, 16.25], [1.89, 5.47, 18.22], [3.79, 4.38, 18.78], [1.89, 5.47, 20.47], [3.79, 4.38, 21.03], [1.9, 3.28, 22.99], [1.9, 5.43, 24.95], [3.83, 4.38, 25.46], [3.29, 0.98, 39.17], [-0.73, 3.3, 39.16], [3.3, 5.64, 39.16], [1.96, 3.31, 38.43], [5.73, 1.11, 38.32], [-1.83, 5.48, 38.32], [-1.73, 5.33, 35.74], [5.56, 1.12, 35.74], [2.04, 3.45, 35.54], [0.66, 1.04, 34.9], [0.66, 5.56, 34.81], [4.55, 3.31, 34.83], [4.56, 3.11, 32.27], [0.49, 5.44, 32.26], [0.8, 1.23, 32.06], [3.16, 5.4, 31.39], [-0.62, 3.28, 31.36], [3.3, 1.07, 31.33], [3.42, 0.92, 28.78], [-0.7, 3.11, 28.8], [3.31, 5.56, 28.59], [1.93, 3.11, 27.69], [5.75, 1.07, 27.61], [-1.73, 5.38, 28.54]], "largest_force_eV_per_A": 0.067}, "notes_on_the_results": {"warnings": ["Cu₂SnTe₃ has few states at its Fermi level, which its faces, strain or doping can therefore move, and it's calculated without spin–orbit coupling."]}, "run_times": ["structure search with the learned potential PET-MAD and D3 (84 atoms): 83 s on 16 vCPUs (AMD EPYC).", "r²SCAN+rVV10 potentials and edges of a bulk crystal in our DFT code (5 atoms): 5 s on 16 vCPUs (AMD EPYC).", "HSE06 band edges of a bulk crystal in our DFT code (5 atoms): 34 s on 16 vCPUs (AMD EPYC).", "r²SCAN+rVV10 relaxation of a slab in our DFT code, 3 runs (24 to 84 atoms): 67 to 651 s each on 16 vCPUs (AMD EPYC, Intel Xeon).", "r²SCAN+rVV10 single point of a slab in our DFT code (84 atoms): 506 s on 60 vCPUs (Intel Xeon).", "r²SCAN+rVV10 single point of a slab in our DFT code, 2 runs (24 to 60 atoms): 135 to 191 s each on 16 vCPUs (Intel Xeon)."]}